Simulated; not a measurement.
{"formula": "KRe7O17(PO4)2", "space_group": "Cm", "property": "magnetic ground state among collinear orders", "method": {"name": "r²SCAN", "program": "dft", "known_error": "On oxides and halides that come out as metals without a U in our tests, it told rightly whether a magnet has a net moment or is an antiferromagnet in 25 of 44, and gave moments to 32 of 38 that have no magnetic order. Its competing phases and elements may have used any of our builds. Put on one zero, their energies agreed within 0.13 meV per atom in nine of ten, but about one magnetic run in fifty ended in another state."}, "notes": ["The moments are spins alone, and a site's is that within a sphere whose radius is about 0.4 of its atom's shortest bond.", "A label such as Re1 counts that element's sites, in the structure's order.", "The values with spin–orbit coupling rest on a further run, with no atom moved and the spins started along c. All the others leave it out.", "Without a U, r²SCAN can turn an insulating oxide or halide with moments into a metal.", "r²SCAN can give a metal moments that are too large, or that the real one lacks, and can choose the wrong order."], "caution": "Some of these results are doubtful; see the notes after them.", "values": {"magnetic_order": "antiferromagnetic", "kind_of_order_is_decided_in_this_method": false, "net_moment_μB_per_formula_unit": 0.0, "site_moments_μB": {"Re1": [0.17, -0.17], "Re4": [0.19, -0.19], "Re5": [0.1, -0.1], "Re6": [0.03, -0.03], "Re7": [0.09, -0.09], "O7": [0.04, -0.04], "O8": [0.04, -0.04]}, "with_spin_orbit": {"sizes_of_spin_moments_μB": {"Re": {"from": 0.01, "to": 0.11}}}, "without_it_on_the_same_k_points": {"sizes_of_spin_moments_μB": {"Re": {"from": 0.0, "to": 0.18}}}, "list_of_orders": [{"order": "spins opposed in all of the Re1–Re1 pairs at 5.30 Å, half of the Re1–Re4 pairs at 5.39 Å and all of the Re1–Re1 pairs at 6.57 Å", "energy_meV_per_magnetic_atom": -0.7}, {"order": "parallel spins (0.2 μB on only half of the Re)", "energy_meV_per_magnetic_atom": -0.1}, {"order": "parallel spins (0.1 μB on Re)", "energy_meV_per_magnetic_atom": 0}, {"order": "the ground state's order (spins opposed in none of the Re1–Re1 pairs at 5.30 Å, none of the Re1–Re4 pairs at 5.39 Å and all of the Re1–Re1 pairs at 6.57 Å)", "energy_meV_per_magnetic_atom": 1.2}]}, "structure": {"cell": {"a": 26.804, "b": 5.305, "c": 6.578, "beta": 96.47}, "sites": [["K", "2a", -0.002, 0, -0.0045], ["Re", "2a", 0.0852, 0, 0.5643], ["Re", "2a", 0.1959, 0, 0.9561], ["Re", "2a", 0.3084, 0, 0.3448], ["Re", "2a", 0.4197, 0, 0.7335], ["Re", "2a", 0.6391, 0, 0.2619], ["Re", "2a", 0.7521, 0, 0.6499], ["Re", "2a", 0.8647, 0, 0.0391], ["P", "2a", 0.545, 0, 0.8541], ["P", "2a", 0.9604, 0, 0.4487], ["O", "2a", 0.0156, 0, 0.4001], ["O", "2a", 0.1399, 0, 0.7513], ["O", "2a", 0.2519, 0, 0.1512], ["O", "2a", 0.3651, 0, 0.5469], ["O", "2a", 0.4894, 0, 0.901], ["O", "2a", 0.5751, 0, 0.0641], ["O", "2a", 0.6939, 0, 0.4591], ["O", "2a", 0.8107, 0, 0.8405], ["O", "2a", 0.9285, 0, 0.2424], ["O", "4b", 0.0542, 0.2597, 0.7379], ["O", "4b", 0.1074, 0.2491, 0.4091], ["O", "4b", 0.1654, 0.2506, 0.1068], ["O", "4b", 0.2244, 0.2504, 0.8054], ["O", "4b", 0.2801, 0.2503, 0.4959], ["O", "4b", 0.3383, 0.2508, 0.1923], ["O", "4b", 0.3975, 0.2496, 0.8921], ["O", "4b", 0.4514, 0.2639, 0.5711]], "relaxed_in": "r²SCAN", "starting_structure": "a guess, made by putting other elements into another crystal's structure, and relaxing or resizing it with learned potentials"}, "ground_state": {"method": "r²SCAN", "program": "dft", "energy_above_hull_meV_per_atom": 8}, "notes_on_the_results": {"notes": ["By their coarse meshes of k-points, the list's energies can be several meV off.", "The magnetic order is undecided, since the lowest states are too close to rank with confidence. One of them has a net moment of 0.3 μB per formula unit, and the values are for another. Spins are parallel out to 5.30 Å, and opposed in all of the Re1–Re5 pairs at 5.36 Å and in none of the Re1–Re4 pairs at 5.39 Å. The spins form (001) layers 1.1 to 3.5 Å apart, three up and three down. The pairs that O bridges at over 140° are Re–O–Re at 3.71 Å (173°), all parallel.", "This is the lowest state found from 14 collinear starts. The list's distances and energies, per magnetic atom, are from rougher runs with fewer k-points, on the structure relaxed from parallel spins. With the two compared states relaxed and with the full k-points, this state lies 2.6 meV per magnetic atom below the state that is the list's zero. The order that is lowest in the list has no final run to set against this one, so the pattern of the opposed spins is in doubt. The list leaves out further states, from +0.2 up. The atoms that count as magnetic here are 3/7 of the Re."]}}